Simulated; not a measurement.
{"formula": "VSe2", "space_group": "R3m", "property": "effective masses", "method": {"name": "r²SCAN+rVV10 without spin–orbit coupling or phonons, as the bare bands' conductivity masses, averaged over each edge's carriers at 300 K", "program": "The DFT code and BoltzTraP2 26.3.1", "known_error": "We have no test on magnets, whose masses depend strongly on the functional."}, "notes": ["A carrier's mass is the harmonic mean over directions.", "The distance to the next band is the least at one k-point, among the states within 0.1 eV of the edge.", "The moments are held in their order, which a real crystal may have lost at 300 K. Another order, even of nearly the same energy, can halve or double a heavy mass.", "Values are capped at 50 mₑ. A heavier mass is only rough, and the interpolation's noise can make it far too light.", "The remaining notes are on the crystal's structure and ground state.", "Without a U, the gap in r²SCAN+rVV10 of a compound with moments on an open d shell can be several times too narrow.", "r²SCAN+rVV10 can choose the wrong magnetic order, or give one to a crystal that really has none."], "caution": "Some of these results are doubtful; see the notes after them.", "structure": {"cell": {"a": 3.336, "c": 19.167}, "sites": [["V", "3a", 0, 0, 0], ["Se", "3a", 0, 0, 0.2509], ["Se", "3a", 0, 0, 0.416]], "relaxed_in": "r²SCAN+rVV10", "starting_structure": "a guess, made by putting other elements into another crystal's structure, and relaxing or resizing it with learned potentials"}, "values": {"electron_mass_mₑ": 1.3, "electron_masses_by_direction_mₑ": {"in the ab plane": 0.87, "along c": "over 50"}, "electron_density_of_states_mass_mₑ": 5.2, "effective_density_of_conduction_states_at_300_K_per_cm3": 3e+20, "distance_to_the_next_conduction_band_of_its_spin_eV": 0.3, "hole_mass_mₑ": 1.7, "hole_masses_by_direction_mₑ": {"in the ab plane": 1.7, "along c": 1.6}, "hole_density_of_states_mass_mₑ": 1.8, "effective_density_of_valence_states_at_300_K_per_cm3": 6e+19, "distance_to_the_next_valence_band_of_its_spin_eV": 0.39}, "ground_state": {"method": "r²SCAN+rVV10", "program": "dft", "energy_above_hull_meV_per_atom": 5, "magnetic_order": "antiferromagnetic", "kind_of_order_is_decided_in_this_method": false}, "notes_on_the_results": {"notes": ["Electrons: 0.87 mₑ in the ab plane and 310 along c, with a harmonic mean of 1.30. Their density-of-states mass, with all bands and valleys, is 5.22 mₑ. At the edge's own wavevector, the next band of its spin lies 0.72 eV higher. Among the states within 0.1 eV of the edge, that vertical distance falls to about 0.30 eV.", "The gap of these bands, 0.33 eV, is well under HSE06's, 0.67, but HSE06 can overstate the gaps of such compounds, so either may be the nearer.", "The real crystal may be a metal, without these band edges.", "The magnetic cell is twice as large as the crystal's primitive cell. That folds the bands, so the next band can be the same one, brought from another wavevector.", "The remaining notes are on the crystal's structure and ground state.", "The magnetic order is undecided, since the lowest states are too close to rank with confidence.", "The gap depends on the order: in r²SCAN+rVV10 and on the same k-points, another state, with a net moment of 1.0 μB per formula unit, has a gap that is 0.11 eV narrower."]}, "run_times": {"this_property": ["r²SCAN+rVV10 single point with band energies, 3 runs (6 atoms, 361 k-points, spin-polarised): from 11 s (bands at 2 k-points) to 18 s (bands at 49 k-points) on 4 vCPUs (AMD EPYC), summing to 42 s.", "r²SCAN+rVV10 single point with band energies, 4 runs (6 atoms, 361 k-points, spin-polarised): from 19 s (bands at 283 k-points) to 23 s (bands at 320 k-points) on 16 vCPUs (AMD EPYC), summing to 82 s.", "BoltzTraP2, band interpolation and Boltzmann transport (6 atoms, 8 bands, 564 irreducible k-points): 35 s on 4 vCPUs (AMD EPYC).", "Together these used 27 vCPU-minutes."]}}